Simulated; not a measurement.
{"formula": "LaVSn", "space_group": "P4/nmm", "property": "altermagnetism and spin splitting", "method": {"name": "r²SCAN", "program": "dft", "known_error": "Its classing of a given order agreed with a second analysis for all 137 antiferromagnets in our tests, so it is as sure as the calculated order and structure."}, "notes": ["These values belong to the calculated collinear order, which may well not be the real one, and another order would have others.", "The values leave out spin–orbit coupling.", "The remaining notes are on the crystal's structure and ground state.", "r²SCAN can give a metal moments that are too large, or that the real one lacks, and can choose the wrong order.", "r²SCAN's large moments on V made several metals' volumes over 5% too large in our tests."], "caution": "The crystal's structure or ground state is in some doubt; see the notes after the results.", "structure": {"origin_choice": 2, "cell": {"a": 4.729, "c": 7.343}, "sites": [["La", "2c", 0.25, 0.25, 0.3049], ["V", "2a", 0.75, 0.25, 0], ["Sn", "2c", 0.25, 0.25, 0.7793]], "relaxed_in": "r²SCAN", "starting_structure": "a guess, made by putting other elements into a known structure and scaling its cell"}, "values": {"is_altermagnet": false, "largest_spin_moment_within_a_sphere_μB": 2.8}, "ground_state": {"method": "r²SCAN", "program": "dft", "energy_above_hull_meV_per_atom": 121, "magnetic_order": "antiferromagnetic"}, "notes_on_the_results": {"notes": ["In the calculated order, spins are parallel out to 6.69 Å, and opposed in all of the V–V pairs at 7.34 Å and in none at 7.48 Å. The real crystal's pattern can be another.", "It isn't an altermagnet, since a translation takes one spin's atoms to the other's, which makes the two spins' bands the same at every k-point. None of the orders that were searched is one.", "The remaining notes are on the crystal's structure and ground state.", "The crystal's relaxation moved far from the starting structure."]}}